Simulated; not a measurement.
{"formula": "RaB2H6", "space_group": "R3m", "property": "effective masses", "method": {"name": "r²SCAN+rVV10 without spin–orbit coupling or phonons, as the bare bands' conductivity masses, averaged over each edge's carriers at 300 K", "program": "The DFT code and BoltzTraP2 26.3.1", "known_error": "In our tests against HSE06 with spin–orbit coupling, r²SCAN's mean masses were 8% off for the electrons of 12 semiconductors and 13% off for the holes of nine, which were mostly too light."}, "notes": ["A carrier's mass is the harmonic mean over directions.", "The distance to the next band is the least at one k-point, among the states within 0.1 eV of the edge.", "Spin–orbit coupling on its heavy atoms can change the masses markedly.", "Coordinates of k are in the reciprocal axes of the conventional cell.", "The remaining notes are on the crystal's structure and ground state.", "Nearly all the compounds of Ra from which the hull is built are copies of like elements' compounds, so a missing competing phase is likelier than usual.", "The gap in r²SCAN+rVV10 is typically 20 to 30% too narrow, by our tests."], "values": {"electron_mass_mₑ": 0.94, "electron_masses_by_direction_mₑ": {"in the ab plane": 0.67, "along c": 5.0}, "electron_density_of_states_mass_mₑ": 4.3, "effective_density_of_conduction_states_at_300_K_per_cm3": 2.2e+20, "conduction_bottom_at": "near k = (0.32, 0.36, 0.53)", "distance_to_the_next_conduction_band_eV": 1.37, "hole_mass_mₑ": 1.4, "hole_masses_by_direction_mₑ": {"in the ab plane": 5.8, "along c": 0.58}, "hole_density_of_states_mass_mₑ": 2.5, "effective_density_of_valence_states_at_300_K_per_cm3": 1e+20, "valence_top_at": "zone-boundary point k = (0, 0, 1.5)", "distance_to_the_next_valence_band_eV": 1.11}, "structure": {"cell": {"a": 5.067, "c": 14.058}, "sites": [["Ra", "3a", 0, 0, 0], ["B", "3a", 0, 0, 0.2583], ["B", "3a", 0, 0, 0.3859], ["H", "9b", 0.129, 0.871, 0.4214], ["H", "9b", 0.1296, 0.8704, 0.2245]], "relaxed_in": "r²SCAN+rVV10", "starting_structure": "a guess, made by putting other elements into another crystal's structure, with its cell estimated from like compounds, by learned potentials and a fit to DFT's volumes"}, "ground_state": {"method": "r²SCAN+rVV10", "program": "dft", "energy_above_hull_meV_per_atom": 32, "magnetic_order": "none"}, "run_times": {"this_property": ["r²SCAN+rVV10 single point with band energies, 3 runs (9 atoms, 108 k-points): from 13 s (bands at 1 k-point) to 22 s (bands at 40 k-points) on 4 vCPUs (Intel Xeon), summing to 57 s.", "r²SCAN+rVV10 single point with band energies, 4 runs (9 atoms, 108 k-points): from 5 s (bands at 279 k-points) to 12 s (bands at 260 k-points) on 16 vCPUs, summing to 36 s.", "BoltzTraP2, band interpolation and Boltzmann transport (9 atoms, 2 bands, 598 irreducible k-points): 22 s on 4 vCPUs (Intel Xeon).", "Together these used 15 vCPU-minutes."]}}